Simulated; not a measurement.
{"property": "nucleation of a metal on a surface: a small cluster, flat against heaped", "metal": "Ta", "atoms": 5, "substrate": "Ir(111)", "series": ["Ta clusters on Ir(111), by the number of atoms", "Clusters of 5 atoms on Ir(111), by the metal", "Clusters of 5 Ta atoms, by the substrate"], "slab": "The slab was cut from the bulk crystal, and its lowest 32 atoms are held. Its cell has 64 atoms.", "method": "Plane-wave PAW DFT, with a dipole correction, a 3×3 k-mesh and 0.15 eV of Gaussian smearing, from which the energies are extrapolated to none. r²SCAN+rVV10 (cutoff 570 eV) chose the structures. RPBE (420 eV) and PBEsol (420 eV) relaxed those again wherever they give a value, with no wider search. Each of these has its own lattice constant. In the DFT code each final energy had a search for lower electronic states with collinear spins, which doesn't try every magnetic order. There is no spin–orbit, zero-point or thermal term, and no vibrations were calculated. The free atom is in each method's lowest state, which needn't be the real atom's.", "search": "The learned potentials PET-MAD-S v1.6.0 and PET-OMat-S v1.0.0 (with D3) relaxed 200 random, grown and altered starts, and any that split or came within 4.3 Å of its periodic image was dropped. r²SCAN+rVV10 at 450 eV on a 2×2 k-mesh shifted off Γ began to relax 12 of their low structures, and went on with 3, of which 2 had the full settings. A potential also chose some of the relaxations' steps, but every structure here ends on DFT's own forces (at most 0.06 eV/Å, or 0.08 in the other relaxed methods).", "definitions": "A cluster is heaped if an atom sits on top of others, or stands over 1.2 Å above one and clearly further from the slab, so an upright one counts. Any other is called flat, and can be tilted, puckered or even three-dimensional. Either may be a saddle. One under which a bond of the slab has parted counts apart, as reacted. Reactions, alloying and defects weren't searched for. But for their difference, the energies are of the lower of flat and heaped, and a positive binding is a gain.", "known_errors": "This method missed our own marks against measurements. In r²SCAN+rVV10, dimers' binding on metals had a median error of 47% (0.09 eV; always guessing the measured median gives 34%), too strong in 6 of 14, with the right sign in 10 of 11 changes over 0.1 eV. Lone atoms' binding, nearly all on metals, had a median error of 26% (0.53 eV; always guessing the measured median gives 15%), too strong in 21 of 26, with the right sign in 48 of 62 changes over 0.1 eV. Whether the flat cluster of six is the lower gave the observed wetting in 50 of 59 pairs, and wrongly said 'wets' in 9 and 'does not wet' in 0, while guessing that metals alone are wetted gets 50. No nitride, silica or passivated face was among these. A search of twice the effort from another seed, on 25 random pairs of this sort, ended over 0.1 eV lower for 8 of 129 structures and as much higher for 1 (by at most 1.2 eV, or 11% of that one's binding against free atoms). It found 6 forms that the first hadn't, and missed 3. With a denser mesh (and a metal one layer thicker) or a wider sheet, the binding per atom of 12 clusters of four against free atoms moved by at most 0.09 eV (2%). Heaped less flat moved by at most 0.11 eV (10% of its mean size), but for one case whose new search missed the lowest heap, by 2.0 eV.", "doubts": ["Some of these results are doubtful; see the notes after them."], "energies_eV": {"heaped less flat, for the whole cluster (positive if flat is lower)": {"r²SCAN+rVV10": 1.09, "RPBE": 0.8, "PBEsol": 0.99}, "binding per atom, against lone adatoms": {"r²SCAN+rVV10": -0.3, "RPBE": -0.31, "PBEsol": -0.26}, "binding of the last atom, against a lone adatom": {"r²SCAN+rVV10": -0.12, "RPBE": -0.1, "PBEsol": 0.11}, "energy per atom over the bulk metal": {"r²SCAN+rVV10": 0.27, "RPBE": 0.34, "PBEsol": 0.38}, "binding per atom, against free atoms": {"r²SCAN+rVV10": 8.03, "RPBE": 7.14, "PBEsol": 8.55}, "binding against two clusters, of 3 and 2 atoms": {"r²SCAN+rVV10": 0.07, "RPBE": 0.08, "PBEsol": 0.3}}, "agreement_on_the_sign": {"heaped less flat, for the whole cluster (positive if flat is lower)": "all 3 methods agree", "binding per atom, against lone adatoms": "all 3 methods agree"}, "structures_in_r²SCAN+rVV10": {"surface_cell_ang": [[10.84, 0.0], [5.42, 9.39]], "flat": {"shape": "planar", "raised_atoms": 0, "distances_between_neighbours_ang": [2.78, 2.78, 2.79, 2.79, 2.93, 2.93, 2.98], "each_atom's_nearest_in_the_slab_ang": ["Ir 2.44, Ir 2.47, Ir 2.55", "Ir 2.63, Ir 2.74, Ir 2.74", "Ir 2.44, Ir 2.47, Ir 2.55", "Ir 2.48, Ir 2.50, Ir 2.62", "Ir 2.48, Ir 2.50, Ir 2.62"], "heights_over_the_clean_slab's_highest_atom_but_H_ang": [2.0, 2.33, 2.0, 2.07, 2.07], "largest_move_of_a_slab_atom_but_H_ang": 0.17, "bader_charge_e": 3.99, "atoms'_Hirshfeld_moments_muB": [0.5, 0.8, 0.5, 0.3, 0.3], "moment_of_the_cell_muB": 2.7, "work_function_eV": 3.71, "binding_within_the_cluster_lifted_off_and_frozen_eV": 15.07, "binding_of_that_frozen_cluster_to_the_slab_eV": 25.1, "distance_to_its_periodic_image_ang": 5.3, "atoms_from_its_middle_ang": ["Ta -2.35 1.82 -0.09", "Ta -0.70 -0.41 0.24", "Ta 0.41 -2.94 -0.10", "Ta 0.57 2.05 -0.03", "Ta 2.07 -0.53 -0.03"], "nearest_slab_atoms_ang": ["Ir -2.23 0.24 -1.94", "Ir -0.91 -2.05 -1.95", "Ir 0.50 -4.48 -2.03", "Ir -3.63 2.67 -2.03", "Ir 1.93 2.70 -2.00", "Ir 3.31 0.32 -2.00", "Ir -0.86 2.71 -1.97", "Ir 1.91 -2.10 -1.97", "Ir 0.53 0.31 -1.97"]}, "heaped": {"shape": "three-dimensional", "raised_atoms": 1, "distances_between_neighbours_ang": [2.67, 2.67, 2.7, 2.7, 2.93, 2.93, 2.97, 2.98], "each_atom's_nearest_in_the_slab_ang": ["Ir 2.51, Ir 2.54, Ir 2.59", "Ir 3.98", "Ir 2.50, Ir 2.55, Ir 2.55", "Ir 2.50, Ir 2.55, Ir 2.55", "Ir 2.51, Ir 2.54, Ir 2.59"], "heights_over_the_clean_slab's_highest_atom_but_H_ang": [2.14, 3.79, 2.06, 2.06, 2.14], "largest_move_of_a_slab_atom_but_H_ang": 0.29, "bader_charge_e": 3.58, "atoms'_Hirshfeld_moments_muB": [0.2, 0.0, -0.2, -0.2, 0.2], "moment_of_the_cell_muB": 0.1, "work_function_eV": 3.54, "binding_within_the_cluster_lifted_off_and_frozen_eV": 17.94, "binding_of_that_frozen_cluster_to_the_slab_eV": 21.14, "distance_to_its_periodic_image_ang": 6.9, "atoms_from_its_middle_ang": ["Ta -0.53 2.02 -0.30", "Ta 0.01 -0.01 1.35", "Ta 2.01 0.56 -0.38", "Ta 0.52 -2.02 -0.38", "Ta -2.02 -0.56 -0.30"], "nearest_slab_atoms_ang": ["Ir 0.66 1.25 -2.37", "Ir -0.75 -1.20 -2.37", "Ir -2.06 1.19 -2.14", "Ir 3.44 1.21 -2.38", "Ir 0.67 -3.59 -2.38", "Ir 2.04 -1.18 -2.24", "Ir -3.45 -1.17 -2.36", "Ir -0.71 3.58 -2.36"]}}, "lone_adatom": {"binding_against_the_free_atom_eV": {"r²SCAN+rVV10": 8.33, "RPBE": 7.45, "PBEsol": 8.81}, "in_r²SCAN+rVV10": {"each_atom's_nearest_in_the_slab_ang": ["Ir 2.39, Ir 2.39, Ir 2.39"], "heights_over_the_clean_slab's_highest_atom_but_H_ang": [1.81], "largest_move_of_a_slab_atom_but_H_ang": 0.15, "bader_charge_e": 1.23, "atoms'_Hirshfeld_moments_muB": [0.0], "moment_of_the_cell_muB": 0.0, "work_function_eV": 4.38}}, "free_atom's_unpaired_electrons": {"r²SCAN+rVV10": 3.0, "RPBE": 3.0, "PBEsol": 3.0}, "bulk_metal_cohesive_energy_eV": {"r²SCAN+rVV10": 8.3, "RPBE": 7.48, "PBEsol": 8.93}, "clean_slab_in_r²SCAN+rVV10": {"work_function_eV": 5.57}, "other_runs": "Those of the lone adatom, the clean slab and the other references are in this pair's record of two atoms, and each smaller cluster's in its own.", "notes_on_the_results": {"doubts": ["With 4 Ta a reacted structure lies lower in r²SCAN+rVV10, so the intact ones that the energies use are only metastable.", "The program questioned the state or energy of the heaped cluster in r²SCAN+rVV10 (unconfirmed_state)."]}, "run_times": ["search for a cluster's structures on the learned potential PET-MAD-S v1.6.0 (69 atoms): 376 s on 8 vCPUs (Intel Xeon).", "search for a cluster's structures on the learned potential PET-OMat-S v1.0.0 (69 atoms): 177 s on 8 vCPUs (Intel Xeon).", "r²SCAN+rVV10 points of a first look at a cluster (first steps chosen on PET-MAD-S v1.6.0, corrected to them), in the DFT code, 8 runs (69 atoms): 116 to 440 s each on 8 vCPUs (AMD EPYC, AMD EPYC 9755, Intel Xeon).", "r²SCAN+rVV10 points of a first look at a cluster (first steps chosen on PET-OMat-S v1.0.0, corrected to them), in the DFT code, 4 runs (69 atoms): 126 to 415 s each on 8 vCPUs (AMD EPYC 9755, Intel Xeon).", "r²SCAN+rVV10 points that relax a cluster (first steps chosen on PET-MAD-S v1.6.0, corrected to them), in the DFT code (69 atoms): 144 s on 8 vCPUs (AMD EPYC).", "r²SCAN+rVV10 points that relax a cluster (first steps chosen on PET-OMat-S v1.0.0, corrected to them), in the DFT code (69 atoms): 346 s on 8 vCPUs (Intel Xeon).", "r²SCAN+rVV10 points that relax a cluster, with the search for lower states (first steps chosen on PET-OMat-S v1.0.0, corrected to them), in the DFT code, 2 runs (69 atoms): 4,629 to 7,035 s each on 16 vCPUs (AMD EPYC).", "RPBE points that relax a cluster, with the search for lower states (first steps chosen on PET-OMat-S v1.0.0, corrected to them), in the DFT code, 2 runs (69 atoms): 520 to 1,457 s each on 16 vCPUs (AMD EPYC, Intel Xeon).", "PBEsol points that relax a cluster, with the search for lower states (first steps chosen on PET-OMat-S v1.0.0, corrected to them), in the DFT code, 2 runs (69 atoms): 441 to 936 s each on 16 vCPUs (AMD EPYC, Intel Xeon).", "r²SCAN+rVV10 single points of a cluster lifted off its slab, with the search for lower states, in the DFT code, 2 runs (5 atoms): 1,195 to 2,046 s each on 8 vCPUs (Intel Xeon)."]}